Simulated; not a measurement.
{"film": "amorphous In–Zn oxide (In:Zn = 1:1)", "defect": "one added O", "series": "Added O atoms in amorphous In–Zn oxide (In:Zn = 1:1), from site to site", "method": "Plane-wave PAW DFT in our DFT code, at the one k-point (¼, ¼, ¼) and at the film's own fixed lattice. r²SCAN found the structures, with the middle of a smooth cutoff at 330 eV in the searches and then at 540 eV. HSE06, DD-PBE0 and HISS are single points at those structures, at 510 eV. DD-PBE0 has 1/ε∞ = 0.248 of exact exchange, by the film's calculated ε∞, and HISS is a double range-separated hybrid. An even number of electrons was relaxed without spin, and then tested for a lower magnetic state in r²SCAN, but in the hybrids only at a peroxide's saddles with a narrow gap. \"HSE06, relaxed\" is no single point, but has each structure converged again in HSE06. At each charge DFT relaxed starting structures about the site. Where a first round of those gave a form of the wanted sort, with an even number of electrons, a learned potential proposed more. The lowest form of that sort was taken, which needn't be the lowest in the cell. Where hops were searched, it then settled, step by step, into any lower minimum that it reaches with its charge kept, either over less than 0.2 eV or, if that minimum is no hop away, by a way no higher than its lowest hop. The film wasn't annealed about it. At −2 the added O is an oxide ion like the rest, and is taken to be the one that is left over when all O are matched to the perfect film's sites by the least movement. At 0 two O are bonded, as a peroxide. The first starts lay within about 3.5 Å of the chosen O, and were followed wherever they relaxed to. The charge −1, which has one hole within 4.2 Å of the added O, was searched from their forms. A single hole counts as trapped if two atoms have at least 0.45 of its spin in r²SCAN, by Hirshfeld's moments. r²SCAN tends to spread a hole, and to distort the film too little about it. It may find none where a hybrid would, and the hybrids' single points may bind one too weakly. That, or a missed form, would make the correlation energy U too low. So a hole was also relaxed in HSE06 directly, with the metals pushed back from one O near the defect, and the spin set there. It began from r²SCAN's lowest minimum, or from the form with no hole, and r²SCAN's starts may include its result. In \"HSE06, relaxed\", levels and comparisons between sites take the lower of the two forms, unless that hole went over 4.2 Å away. Where it's over 0.1 eV the lower, those comparisons leave out the other methods' values that involve this charge, as a film's means always do. They leave out those values in every method where HSE06's hole didn't stay at the defect, and r²SCAN's lies over 0.2 eV above one that spread or went elsewhere. A hop moves the defect by over 1.5 Å, or changes which anions are bonded to each other. It keeps its charge all the way, and in r²SCAN has a barrier back of at least 0.15 eV. Ways on which the charge leaves for a band weren't aimed at, and don't count. An oxide ion often moves by pushing on the next, so any O within 3 Å of it may make that move. But where the spare's own place moves no more than 1.5 Å, it's called a rearrangement, and isn't ranked among the ion's hops. A peroxide's paths were searched without spin, so a lower one on which its two holes part would be missed. A hop's barrier is r²SCAN's highest saddle over the start, with no zero-point energy or correction for images. Where it has several, those within 0.1 eV of that one were tested too, and some lower ones, as where its prefactor is large. So was every saddle at which a peroxide's bond is over 1.6 Å long, or shared with a third O, as the hybrids raise those. Its rate adds the waiting time over any of them that lengthens the wait by a quarter or more in some method. An untested one may still be the slowest. A rate is along that one way, and counts no time in any minimum but the start. A hop's end may fall further. A single hop may be undone, so these aren't the activation energies of diffusion. Climbing-image nudged elastic bands (NEBs) ran towards the likeliest neighbouring minima. A saddle was sought at each hump, and any that converged was relaxed down both sides, until saddles, or NEBs with no hump, joined the two ends, or a few rounds had run. The lowest hops found are given, with each sort of end in turn. Rates are from harmonic transition-state theory with quantum modes and no thermal expansion, times Skodje and Truhlar's tunnelling factor for a parabolic barrier. A prefactor is one saddle's rate divided by exp(−barrier/kT), so it includes the zero-point energy, which the barrier leaves out. Every method's rate has r²SCAN's prefactor, in which any other mode within 15 cm⁻¹ of zero counts as 15. The modes are the whole cell's, at the lower cutoff. Structures and charges are r²SCAN's. A way that was still unjoined after a few rounds of NEBs was dropped, unless those put it under every joined hop, in which case more were run. In, Ga and Zn count as bonded to O, F or N within 2.65, 2.35 and 2.5 Å, and to Cl within 0.35 more. Two anions are bonded within 2.1 Å, or 2.3 with Cl. A metal's count of O leaves out an added O₂. Its bond to O is broken or made if it passes that length by 0.15 Å on both sides.", "film's_making": "The film is modelled by 7 cubic, periodic and stoichiometric cells of 162 atoms, with no surface and no hydrogen of their own. A learned potential cooled each from a melt, at 10 K/ps from 1,900 to 700 K, at no pressure. 5 more of this film's cells were dropped for beginning to crystallise. r²SCAN relaxed the cells to zero pressure, though a cube keeps a shear stress of about 1 GPa, and aged them: it put a vacancy (neutral, and +2) or a proton at each O, or a hydride beside each metal atom, relaxed, undid that and relaxed again, and kept any form that was over 0.04 eV lower with no O–O or metal–metal bond. A wider search can still find lower ones. A sputtered or ALD film isn't made so, and its structure may differ.", "known_errors": "At 14 sites of seven such defects in two compositions, r²SCAN's search was repeated with about twice the starts and paths. Two, of F and Cl in an O's place, found lower starts and hadn't ended. Of the others' 14 lowest barriers, eight stayed within 0.05 eV, and six fell, by 3 to 23%, so a lower hop is often missed. Converged again in cells four times as large, in r²SCAN at the lower cutoff, 13 barriers moved by 0.06 eV (root mean square; 4% of their mean), and one of them by about 20%. Another, which moves 26 atoms, didn't converge there. At the same structures, 94 r²SCAN barriers, none of them O₂'s, differed in VASP by 0.05 eV (root mean square; 4% of their mean), and the oxide ion's by 9%. Against the RPA at the same structures, 131 barriers of F, Cl, N₂ and the oxide ion differed by 8% in r²SCAN, 4% in HSE06, 5% in DD-PBE0 and 14% in HISS (root mean squares, over their mean of 1.3 eV). But 31 of a peroxide were on average 5% under the RPA's in r²SCAN, and 28% over it in HSE06, 33% in DD-PBE0 and 55% in HISS. These defects' prefactors weren't tested, and nor was the harmonic approximation.", "lab_check": "We know of no measured barrier or rate that is surely this defect's, so these values are unchecked.", "cell": {"atoms": "In36 Zn36 O90", "side_Å": 12.76, "film's_density_g/cm³": 6.32}, "site": "cell 4, site 161, an O that was chosen at random, apart from its cell's others", "charges": [{"charge": "−2", "start": {"it_is": "an oxide ion", "its_anions": [{"atom": "O", "its_metals_(and_how_many_O_each_has)": "Zn at 1.95 Å (5 O), Zn at 2.05 Å (5 O), In at 2.11 Å (5 O), In at 2.20 Å (6 O)", "Bader_charge_e": -1.28}]}, "other_charges'_lowest_forms,_with_electrons_at_the_conduction_edge": {"0": {"away_Å": 5.3, "over_this_start,_with_that_move_but_no_barrier_eV": {"r²SCAN": 0.4, "HSE06": 0.76, "DD-PBE0": 1.34, "HISS": 1.61, "HSE06, relaxed": 0.81}}, "−1": {"away_Å": 0.2, "over_this_start,_with_that_move_but_no_barrier_eV": {"r²SCAN": 0.48, "HSE06": 0.9, "DD-PBE0": 1.21, "HISS": 1.47, "HSE06, relaxed": 0.92}}}, "search": "22 relaxations at neighbouring places, 19 NEBs and 16 saddles, some of which may be the same", "hops": [{"hop": "the spare oxide ion moves on", "the_spare's_place_moves,_whichever_O_takes_it,_by_Å": 1.9, "saddles_on_the_way": 2, "film's_change": {"furthest_move": "O by 1.90 Å", "move_over_0.5_Å": "4 O and 1 Zn", "bonds_broken": "1 In–O and 1 Zn–O", "bonds_made": "1 In–O and 1 Zn–O"}, "saddle": {"its_unstable_mode_moves_most": "O", "moving_O's_metals": "Zn at 1.87 Å (4 O), Zn at 1.94 Å (5 O), In at 1.98 Å (5 O)", "atoms_within_3.5_Å_of_the_moving_O_xyz": "O 0.00 0.00 0.00; Zn 0.11 1.79 -0.53; Zn -0.57 -0.91 -1.61; In -0.11 -1.12 1.63; O 0.12 0.95 -2.35; O -1.03 -2.37 0.01; Zn -2.66 0.84 0.00; Zn 1.78 1.37 1.71; O 0.52 0.46 2.82; O -1.75 2.42 -0.34; O -2.55 -0.30 -1.64; O 1.74 2.51 0.11; O 1.85 -1.93 1.63; O 3.34 -0.50 -0.47; In 2.47 -2.38 -0.26", "imaginary_wavenumber_cm⁻¹": 134}, "end": {"it_is": "an oxide ion", "its_anions": [{"atom": "O", "its_metals_(and_how_many_O_each_has)": "Zn at 1.89 Å (4 O), Zn at 2.01 Å (4 O), In at 2.02 Å (5 O), Zn at 2.07 Å (5 O)", "Bader_charge_e": -1.3}]}, "end_over_the_start_eV": {"r²SCAN": 0.31, "HSE06": 0.28, "DD-PBE0": 0.29, "HISS": 0.16, "HSE06, relaxed": 0.28}, "barrier_eV": {"r²SCAN": 0.7, "HSE06": 0.62, "DD-PBE0": 0.62, "HISS": 0.43, "HSE06, relaxed": 0.62}, "barrier's_range_across_methods": {"eV": 0.27, "percent_of_their_mean": 45}, "zero-point_change_eV": 0.07, "rates": {"100 °C": {"prefactor_THz": 0.22, "log10_of_the_rate_per_second": {"r²SCAN": 1.8, "HSE06": 3.0, "DD-PBE0": 3.0, "HISS": 5.5, "HSE06, relaxed": 3.0}, "range_in_decades": 3.7}, "250 °C": {"prefactor_THz": 0.32, "log10_of_the_rate_per_second": {"r²SCAN": 4.7, "HSE06": 5.6, "DD-PBE0": 5.5, "HISS": 7.3, "HSE06, relaxed": 5.6}, "range_in_decades": 2.6}, "400 °C": {"prefactor_THz": 0.38, "log10_of_the_rate_per_second": {"r²SCAN": 6.3, "HSE06": 7.0, "DD-PBE0": 6.9, "HISS": 8.3, "HSE06, relaxed": 6.9}, "range_in_decades": 2.0}}}, {"hop": "the spare oxide ion moves on", "the_spare's_place_moves,_whichever_O_takes_it,_by_Å": 6.1, "saddles_on_the_way": 1, "film's_change": {"furthest_move": "O by 2.65 Å", "move_over_0.5_Å": "6 O and 1 In", "bonds_broken": "6 In–O and 4 Zn–O", "bonds_made": "4 In–O and 3 Zn–O"}, "saddle": {"its_unstable_mode_moves_most": "O", "moving_O's_metals": "Zn at 1.90 Å (4 O), In at 1.99 Å (5 O), Zn at 2.12 Å (5 O), Zn at 2.35 Å (5 O)", "atoms_within_3.5_Å_of_the_moving_O_xyz": "O 0.00 0.00 0.00; Zn -0.59 1.69 -0.65; In -0.65 -1.18 1.47; Zn 1.16 1.16 1.35; Zn -1.22 -0.92 -1.79; O -0.54 0.84 -2.44; O 1.10 2.48 -0.22; O -1.55 -2.24 -0.23; O 1.33 -2.05 1.53; O 0.21 0.18 2.88; O 2.84 -0.58 -0.65; In 1.89 -2.41 -0.44; Zn 2.87 1.48 -0.51; O -2.50 2.16 -0.68", "imaginary_wavenumber_cm⁻¹": 61}, "end": {"it_is": "an oxide ion", "its_anions": [{"atom": "O", "its_metals_(and_how_many_O_each_has)": "Zn at 1.93 Å (4 O), In at 2.19 Å (6 O), In at 2.21 Å (6 O), In at 2.30 Å (5 O)", "Bader_charge_e": -1.28}]}, "end_over_the_start_eV": {"r²SCAN": 0.26, "HSE06": 0.23, "DD-PBE0": 0.23, "HISS": 0.13, "HSE06, relaxed": 0.23}, "barrier_eV": {"r²SCAN": 0.84, "HSE06": 0.79, "DD-PBE0": 0.79, "HISS": 0.72, "HSE06, relaxed": 0.77}, "barrier's_range_across_methods": {"eV": 0.12, "percent_of_their_mean": 15}, "zero-point_change_eV": 0.02, "rates": {"100 °C": {"prefactor_THz": 2.1, "log10_of_the_rate_per_second": {"r²SCAN": 1.0, "HSE06": 1.7, "DD-PBE0": 1.6, "HISS": 2.5, "HSE06, relaxed": 1.9}, "range_in_decades": 1.6}, "250 °C": {"prefactor_THz": 2.6, "log10_of_the_rate_per_second": {"r²SCAN": 4.3, "HSE06": 4.8, "DD-PBE0": 4.8, "HISS": 5.4, "HSE06, relaxed": 4.9}, "range_in_decades": 1.1}, "400 °C": {"prefactor_THz": 2.8, "log10_of_the_rate_per_second": {"r²SCAN": 6.1, "HSE06": 6.6, "DD-PBE0": 6.5, "HISS": 7.0, "HSE06, relaxed": 6.6}, "range_in_decades": 0.9}}}], "barriers_of_the_other_hops_that_were_found,_in_r²SCAN_at_the_lower_cutoff_eV": [0.96, 1.14, 1.49, 1.77], "notes": ["r²SCAN's search also met a minimum 0.62 eV under the start, with the defect 5.0 Å away and 9 of the atoms moved by over 0.5 Å.", "In r²SCAN, another charge's lowest form lies under the top of every hop that was found, so it may sooner change its charge. Doing so in place may take more."]}, {"charge": "0", "start": {"it_is": "a peroxide ion", "bonds": ["O–O at 1.483 Å"], "its_anions": [{"atom": "O", "its_metals_(and_how_many_O_each_has)": "Zn at 2.12 Å (5 O), In at 2.19 Å (6 O)", "Bader_charge_e": -0.67}, {"atom": "O", "its_metals_(and_how_many_O_each_has)": "In at 2.25 Å (5 O), In at 2.34 Å (6 O), In at 2.55 Å (6 O)", "Bader_charge_e": -0.75}]}, "other_charges'_lowest_forms,_with_electrons_at_the_conduction_edge": {"−1": {"away_Å": 5.3, "over_this_start,_with_that_move_but_no_barrier_eV": {"r²SCAN": 0.08, "HSE06": 0.15, "DD-PBE0": -0.14, "HISS": -0.14, "HSE06, relaxed": 0.12}}, "−2": {"away_Å": 5.3, "over_this_start,_with_that_move_but_no_barrier_eV": {"r²SCAN": -0.4, "HSE06": -0.76, "DD-PBE0": -1.34, "HISS": -1.61, "HSE06, relaxed": -0.81}}}, "search": "36 relaxations at neighbouring places, 17 NEBs and 22 saddles, some of which may be the same", "hops": [{"hop": "the O–O bond passes to another pair of O", "saddles_on_the_way": 2, "film's_change": {"furthest_move": "O by 1.99 Å", "move_over_0.5_Å": "2 O and 1 Zn", "bonds_broken": "1 In–O and 2 Zn–O", "bonds_made": "1 In–O and 2 Zn–O"}, "saddle": {"its_unstable_mode_moves_most": "O", "bonds": ["O–O at 1.885 Å", "O–O at 1.973 Å"], "its_anions": [{"atom": "O", "its_metals_(and_how_many_O_each_has)": "Zn at 2.06 Å (5 O), In at 2.26 Å (6 O), In at 2.27 Å (6 O)", "Bader_charge_e": -0.99}, {"atom": "O", "its_metals_(and_how_many_O_each_has)": "Zn at 1.96 Å (5 O), In at 2.12 Å (5 O), In at 2.63 Å (7 O)", "Bader_charge_e": -0.7}, {"atom": "O", "its_metals_(and_how_many_O_each_has)": "In at 2.14 Å (5 O), In at 2.18 Å (6 O), In at 2.32 Å (7 O)", "Bader_charge_e": -1.08}], "moving_O's_metals": "Zn at 1.96 Å (5 O), In at 2.12 Å (5 O), In at 2.63 Å (7 O)", "atoms_within_3.5_Å_of_the_moving_O_xyz": "O 0.00 0.00 0.00; O 1.23 -1.15 0.85; Zn -0.07 -1.88 -0.57; O -1.30 0.87 -1.20; In -0.06 1.03 1.86; In 0.66 2.07 -1.48; O 0.63 2.70 0.54; O 1.43 -1.69 -1.91; In 2.93 -0.90 -0.62; O -1.86 -2.31 -1.19; O 2.76 1.48 -0.99; O -0.68 -0.37 3.25; In -2.33 -0.55 -2.44; O 1.96 1.16 2.60", "imaginary_wavenumber_cm⁻¹": 307}, "end": {"it_is": "a peroxide ion", "bonds": ["O–O at 1.477 Å"], "its_anions": [{"atom": "O", "its_metals_(and_how_many_O_each_has)": "Zn at 1.93 Å (4 O), In at 2.15 Å (5 O)", "Bader_charge_e": -0.74}, {"atom": "O", "its_metals_(and_how_many_O_each_has)": "In at 2.19 Å (6 O), In at 2.39 Å (6 O), In at 2.61 Å (6 O)", "Bader_charge_e": -0.71}]}, "end_over_the_start_eV": {"r²SCAN": 0.35, "HSE06": 0.29, "DD-PBE0": 0.29, "HISS": 0.19}, "barrier_eV": {"r²SCAN": 1.18, "HSE06": 1.54, "DD-PBE0": 1.55, "HISS": 1.81, "HSE06, relaxed": 1.55}, "barrier's_range_across_methods": {"eV": 0.63, "percent_of_their_mean": 42}, "zero-point_change_eV": -0.02, "rates": {"100 °C": {"prefactor_THz": 4.5, "log10_of_the_rate_per_second": {"r²SCAN": -3.3, "HSE06": -8.1, "DD-PBE0": -8.3, "HISS": -11.8, "HSE06, relaxed": -8.2}, "range_in_decades": 8.6}, "250 °C": {"prefactor_THz": 4.1, "log10_of_the_rate_per_second": {"r²SCAN": 1.3, "HSE06": -2.2, "DD-PBE0": -2.3, "HISS": -4.8, "HSE06, relaxed": -2.3}, "range_in_decades": 6.1}, "400 °C": {"prefactor_THz": 3.9, "log10_of_the_rate_per_second": {"r²SCAN": 3.8, "HSE06": 1.1, "DD-PBE0": 1.0, "HISS": -1.0, "HSE06, relaxed": 1.0}, "range_in_decades": 4.7}}, "notes": ["At the end, relaxing in HSE06 led to another structure, with a move of 0.7 Å, so that has no value."]}], "barriers_of_the_other_hops_that_were_found,_in_r²SCAN_at_the_lower_cutoff_eV": [1.27, 1.39, 1.41, 1.53, 1.67, 1.74], "notes": ["In r²SCAN, HSE06, DD-PBE0, HISS and relaxed HSE06, another charge's lowest form lies under the top of every hop that was found, so it may sooner change its charge in a film that has free electrons. Doing so in place may take more."]}], "note_on_the_runs": "A run of rough relaxations has up to four, with the time of all and the steps of the longest.", "run_times": ["rough r²SCAN relaxations of a search, in our DFT code, 15 runs (163 atoms): 362 to 1,396 s each on 4 vCPUs (AMD EPYC, Intel Xeon).", "rough r²SCAN bands, with their saddles and descents, in our DFT code, 36 runs (163 atoms): 287 to 3,888 s each on 4 vCPUs (AMD EPYC, AMD EPYC 9755, Intel Xeon).", "r²SCAN saddle search and single point, in our DFT code, 3 runs (163 atoms): 175 to 503 s each on 8 vCPUs (AMD EPYC, Intel Xeon).", "single points in HSE06, DD-PBE0, HISS, with the search for lower states, in our DFT code, 2 runs (163 atoms): 1,068 to 1,998 s each on 16 vCPUs (Intel Xeon 6975P-C, Intel Xeon Platinum 8124M).", "HSE06 saddle search and single point, in our DFT code (163 atoms): 695 s on 16 vCPUs (AMD EPYC).", "r²SCAN relaxation and single point, in our DFT code, 3 runs (163 atoms): 172 to 853 s each on 8 vCPUs (AMD EPYC, Intel Xeon).", "single points in HSE06, DD-PBE0, HISS, with the search for lower states, in our DFT code, 4 runs (163 atoms): 37 to 51 s each on one H100.", "HSE06 relaxation and single point, in our DFT code, 2 runs (163 atoms): 23 to 25 s each on one H100.", "the whole cell's rough r²SCAN force constants, by finite differences, in our DFT code, 5 runs (163 atoms): 13,486 to 38,713 s each on 4 vCPUs (AMD EPYC, AMD EPYC 9755, Intel Xeon).", "HSE06 saddle search and single point, in our DFT code, 2 runs (163 atoms): 49 to 78 s each on one H100.", "HSE06 relaxation and single point, in our DFT code (163 atoms): 662 s on 16 vCPUs (AMD EPYC)."]}